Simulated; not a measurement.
{"reaction": "Hf(N(CH3)2)4 + Si2H6 → HfH(N(CH3)2)3 + CH3N(CH3)SiH2SiH3", "what": "Exchange of ligands in the gas: N(CH3)2 on Hf changes places with H on the Si of Si2H6.", "about": "One reaction of two uncharged molecules in the gas. The first is a precursor for atomic layer or chemical vapour deposition, a fragment of one or the product of its earlier exchanges, and the other a co-reactant, etchant, by-product or radical that it may meet. Such reactions run where doses overlap, and are only analogues of those on a surface. The reaction was listed by rule, so the same pair may react faster in another way, and its molecules may never have been made. Each is taken as a monomer, though some, such as BH3 and many of Al's, dimerise. Formulas show which atoms are joined, and no multiple bonds.", "method": {"program": "PySCF 2.15.1, in Gaussian basis sets with density fitting. Elements beyond Kr have scalar-relativistic core potentials, and lighter ones no relativity.", "search": "The learned potential OrbMol-v2 searched each molecule's shapes, conformers and spins. It sought the path from random guesses with the bonds half made, and by drawing the free molecules together, and followed each saddle down on both sides. Isomers of one complex are taken to interconvert freely.", "structures": "The lowest few forms of each molecule and the lowest path's saddles were relaxed in ωB97X-D3(BJ), in def2-TZVP with def2-SVP on C and H. So were that path's intermediates, and the reactants' complex and the deepest one where the potential binds them by over 34 kJ/mol, in one whole spin. That functional also gave the harmonic vibrations (by finite differences), the dipoles, the Mayer bond orders and the Hirshfeld charges, whose free atoms are spherical, spin-restricted Hartree–Fock ones.", "energies": "Single points on those structures in def2-TZVPD, with no counterpoise correction. ωB97M-V is the main method, and each molecule has the spin that is lowest in it. Open shells are unrestricted, and so is a singlet saddle, pair's complex or molecule with a partly filled d shell, where ωB97X-D3(BJ) finds that lower. Those states were tested for stability only in that functional, from which the others start. The d⁰ molecules of Cr, Ru and Os were tested too, unless a doubt says otherwise, but are taken as open shells only where all four functionals prefer that by 8 kJ/mol or more, since exact exchange favours it. Other singlet molecules are restricted and untested. r²SCAN has no exact exchange, and usually puts barriers too low. Spin–orbit coupling is left out, but for the levels of free O, OH and halogen atoms, which are from separate first-order PBE0 runs in our DFT code.", "thermal_terms": "Ideal gases at 1 bar, of rigid rotors with unscaled harmonic vibrations, each in one conformer. The entropy of modes under about 100 cm⁻¹ is damped by Grimme's formula. All the methods share these terms.", "rates": "Transition-state theory from the free reactants over each saddle, with Eckart's tunnelling. That is in series with their meeting, as hard spheres 5 Å across, and with the products' parting, by detailed balance with such a meeting (or for a single product, with its falling apart at kT/h). They're forward rates, in the limit of high pressure, with any complex in a steady state. An error of 10 kJ/mol changes one eightfold at 300 °C. The shared entropies' error can be tenfold too, and isn't in the spread."}, "known_errors": ["Against measurements on small molecules, ωB97M-V missed three of our five marks. Its reaction enthalpies are off by 7 kJ/mol on average (8%) in 27 cases with no transition metal, which passed, and by 20 (24%) in 14 with one, which missed. Its 16 rates of abstraction are off threefold on average, which passed. Its 12 other rates are off twentyfold, and their changes between like cases by 106%, which missed. The worst are its only two of transition metals: Ti(NMe2)4 with NH3 is ten million times too slow, for no known reason, and Fe(CO)4 with H2, which changes spin, 20,000 times too fast. Its 20 activation energies are off by 7 kJ/mol (42%), which missed. In that order CCSD(T), which lacks that Ti case, is off by 6%, 16%, elevenfold, eightfold and 21%. Four more cases have no calculated rate. Nearly all the rates are of silanes and germanes, and none is of Mo, W, Ru, Rh or Ir, nor of an exchange between centres, a silylation, an addition to an oxo or a transfer of O.", "In 47 random cases with a rate, most of them small, a separate search from other random starts gave one over ten times higher in 1 (2%), by 300,000 times, and over ten times lower in 2.", "DFT refines only the potential's lowest saddle for a stage, unless that fails. "], "molecules": {"Hf(N(CH3)2)4": {"spin": "singlet", "reacting_bonds": ["Hf–N 2.05 Å, order 1.04"], "charges_e": ["Hf +0.70"], "dipole_D": 0.01, "symmetry_number": 2}, "Si2H6": {"spin": "singlet", "reacting_bonds": ["Si–H 1.49 Å, order 0.95"], "charges_e": ["Si +0.20"], "dipole_D": 0.0, "symmetry_number": 6}, "HfH(N(CH3)2)3": {"spin": "singlet", "reacting_bonds": ["Hf–H 1.90 Å, order 0.98"], "charges_e": ["Hf +0.61"], "dipole_D": 2.07, "symmetry_number": 3}, "CH3N(CH3)SiH2SiH3": {"spin": "singlet", "reacting_bonds": ["Si–N 1.72 Å, order 1.12"], "charges_e": ["Si +0.26"], "dipole_D": 1.26, "symmetry_number": 1}}, "reaction_enthalpy_at_298_K_kJ_mol": {"ωB97M-V": 50.7, "PW6B95-D3(BJ)": 53.3, "PBE0-D3(BJ)": 55.1, "r²SCAN-D4": 57.0, "range": "6.3 kJ/mol, 12% of their mean size", "signs": "agree"}, "of_which_zero_point_kJ_mol": 2.8, "reaction_entropy_at_298_K_J_mol_K": 15.8, "ωB97M-V_reaction_free_energy_at_1_bar_kJ_mol": {"100 °C": 44.3, "200 °C": 41.8, "300 °C": 39.3, "400 °C": 36.6}, "paths": [{"whole_spin": "singlet", "tries": 224, "path": "The lowest found. A lower one may exist.", "stages": [{"saddle_between": "the reactants' complex and the products' complex, by descents on the potential, whose saddle is like this one", "imaginary_mode_cm-1": "57i", "enthalpy_over_the_free_reactants_at_298_K_kJ_mol": {"ωB97M-V": 13.4, "PW6B95-D3(BJ)": 5.5, "PBE0-D3(BJ)": 10.6, "r²SCAN-D4": 15.5, "range": "10.0 kJ/mol, 89% of their mean size", "signs": "agree"}, "of_which_zero_point_kJ_mol": 12.4, "entropy_at_298_K_J_mol_K": -205.1, "parting": ["Hf–N 2.24 Å, order 0.49", "Si–H 1.58 Å, order 0.63"], "forming": ["Hf–H 2.19 Å, order 0.27", "Si–N 1.97 Å, order 0.65"], "other_bonds_between_the_two": ["Hf–Si 2.87 Å, order 0.25", "Hf–H 2.60 Å, order 0.13"], "charge_on_the_first_reactants_atoms_e": 0.14, "structure_Å": "Hf 0.00 0.00 0.00; C -1.81 -2.43 0.11; H -1.60 -3.29 0.77; H -2.33 -1.67 0.71; H -2.52 -2.78 -0.66; N -0.60 -1.89 -0.48; C 0.09 -2.86 -1.31; H 0.40 -3.75 -0.72; H -0.55 -3.21 -2.14; H 0.99 -2.41 -1.75; C -0.44 -0.59 3.06; H -0.94 0.10 3.76; H -1.21 -1.24 2.62; H 0.24 -1.24 3.65; N 0.28 0.12 2.02; C 1.33 0.97 2.56; H 1.87 1.48 1.75; H 0.92 1.75 3.23; H 2.07 0.39 3.14; C 2.77 -0.73 -0.14; H 3.21 -1.49 -0.81; H 3.60 -0.18 0.35; H 2.24 -1.28 0.67; N 1.85 0.15 -0.85; C 2.51 0.87 -1.91; H 1.80 1.50 -2.45; H 3.32 1.53 -1.53; H 2.98 0.18 -2.64; C -2.71 1.38 1.05; H -3.46 2.17 0.86; H -3.24 0.50 1.45; H -2.01 1.74 1.82; N -1.97 1.05 -0.17; C -2.88 0.60 -1.22; H -3.61 1.40 -1.48; H -2.32 0.35 -2.13; H -3.45 -0.29 -0.91; Si 0.26 4.18 -2.14; H 1.74 4.05 -2.07; H -0.09 5.57 -1.71; H -0.10 4.08 -3.59; Si -0.93 2.58 -0.84; H -0.27 1.41 -1.66; H -0.10 2.57 0.41; H -2.22 3.38 -0.77"}], "lowest_complexes_found": [{"what": "the products' complex", "enthalpy_over_the_free_reactants_at_298_K_kJ_mol": {"ωB97M-V": -3.4, "PW6B95-D3(BJ)": -10.1, "PBE0-D3(BJ)": -3.6, "r²SCAN-D4": 3.4, "range": "13.5 kJ/mol, of values near zero", "signs": "differ"}, "entropy_at_298_K_J_mol_K": -198.8, "parting": ["Hf–N 2.34 Å, order 0.38", "Si–H 1.86 Å, order 0.29"], "forming": ["Hf–H 1.99 Å, order 0.53", "Si–N 1.82 Å, order 0.84"], "other_bonds_between_the_two": ["Hf–Si 2.89 Å, order 0.24"], "charge_on_the_first_reactants_atoms_e": 0.12}]}], "rates": {"°C": [100, 200, 300, 400], "log10_rate_constant_cm3_per_molecule_and_s": {"ωB97M-V": [-18.9, -18.3, -17.8, -17.4], "PW6B95-D3(BJ)": [-17.8, -17.4, -17.1, -16.8], "PBE0-D3(BJ)": [-18.5, -18.0, -17.6, -17.2], "r²SCAN-D4": [-19.2, -18.5, -18.0, -17.6], "range": [1.4, 1.1, 0.9, 0.8]}, "ωB97M-V_log10_chance_per_collision": [-9.4, -8.8, -8.4, -8.1], "ωB97M-V_limited_at_300_°C_by": "a saddle", "ωB97M-V_tunnelling_factor_at_the_highest_saddle": [1.0, 1.0, 1.0, 1.0]}, "run_times": ["search over shapes, conformers and spins, with the learned potential OrbMol-v2, 2 runs (29 to 37 atoms): 142 to 169 s each on 16 vCPUs (AMD EPYC).", "ωB97X-D3(BJ) relaxations and vibrations, and single points in four functionals, in PySCF, 2 runs (29 to 37 atoms): 1,679 to 4,979 s each on 16 vCPUs (AMD EPYC, Intel Xeon).", "search over shapes, conformers and spins, with the learned potential OrbMol-v2, 2 runs (8 to 16 atoms): 16 to 35 s each on 4 vCPUs (AMD EPYC, Intel Xeon).", "ωB97X-D3(BJ) relaxations and vibrations, and single points in four functionals, in PySCF (8 atoms): 60 s on 4 vCPUs (AMD EPYC).", "ωB97X-D3(BJ) relaxations and vibrations, and single points in four functionals, in PySCF (16 atoms): 372 s on 8 vCPUs (AMD EPYC).", "search for a reaction's path, with the learned potential OrbMol-v2 (45 atoms): 2,753 s on 16 vCPUs (Intel Xeon).", "ωB97X-D3(BJ) saddle search and vibrations, and single points in four functionals, in PySCF (45 atoms): 7,640 s on 32 vCPUs (AMD EPYC).", "ωB97X-D3(BJ) relaxation of a complex, its vibrations, and single points in four functionals, in PySCF (45 atoms): 10,699 s on 32 vCPUs (AMD EPYC).", "search for a reaction's path, with the learned potential OrbMol-v2 (45 atoms): 5,679 s on 32 vCPUs (AMD EPYC)."]}